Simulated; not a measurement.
{"formula": "FrH2AsO4", "space_group": "Fdd2", "property": "band gap", "method": {"name": "HSE06, without phonons or spin–orbit coupling, but for the values that name the coupling", "program": "dft", "known_error": "In our tests on crystals other than halides to which it gave 4 to 6 eV, HSE06 missed 14 measured band gaps by 0.4 eV on average, nearly always too narrow, and 28 edges of absorption by as much, either way."}, "notes": ["The change that spin–orbit coupling makes to the gap is from HSE06 made self-consistent with it.", "The remaining notes are on the crystal's structure and ground state.", "Nearly all the compounds of Fr from which the hull is built are copies of like elements' compounds, so a missing competing phase is likelier than usual."], "structure": {"cell": {"a": 11.194, "b": 11.837, "c": 8.066}, "sites": [["Fr", "8a", 0, 0, 0], ["H", "16b", 0.073, 0.2067, 0.6346], ["As", "8a", 0, 0, 0.5195], ["O", "16b", 0.0247, 0.3831, 0.1279], ["O", "16b", 0.1196, 0.0242, 0.3871]], "relaxed_in": "r²SCAN", "starting_structure": "a guess, made by putting other elements into another crystal's structure, with its cell estimated from like compounds, by learned potentials and a fit to DFT's volumes"}, "values": {"band_gap_eV": 5.79, "gap_type": "direct", "valence_top_at": "Γ", "conduction_bottom_at": "Γ", "least_direct_gap_eV": 5.79, "band_gap_with_spin_orbit_eV": 5.77, "least_direct_gap_with_spin_orbit_eV": 5.77}, "ground_state": {"method": "r²SCAN", "program": "dft", "energy_above_hull_meV_per_atom": 0, "band_gap_eV": 4.64, "band_gap_with_spin_orbit_eV": 4.63, "magnetic_order": "none"}, "run_times": {"this_property": ["HSE06 single point with band energies (16 atoms, 3×3×3 k-mesh, bands at 4 k-points): 30 s on 16 vCPUs (Intel Xeon).", "HSE06 single point (16 atoms, 16 k-points): 21 s on 16 vCPUs (Intel Xeon).", "HSE06+SOC single point (16 atoms, 16 k-points): 2.0 min on 32 vCPUs (Intel Xeon).", "Together these used 77 vCPU-minutes."]}}